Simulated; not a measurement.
{"property": "nucleation of a metal on a surface: a small cluster, flat against heaped", "metal": "Ir", "atoms": 2, "substrate": "α-cristobalite SiO₂(101) with 4.9 NH₂ per nm²", "series": ["Ir clusters on α-cristobalite SiO₂(101) with 4.9 NH₂ per nm², by the number of atoms", "Clusters of 2 atoms on α-cristobalite SiO₂(101) with 4.9 NH₂ per nm², by the metal", "Clusters of 2 Ir atoms, by the substrate"], "slab": "The slab was cut from the bulk crystal, with two sheets of tetrahedra. Its lowest layers are held at the bulk's places, and their cut bonds are capped with H. Its top was annealed with the learned potential PET-MAD-S 1.6, and r²SCAN+rVV10 then chose among several forms. Its cell has 120 atoms. Its top sheet keeps the crystal's tilts. So a structure in which the slab's atoms have moved far can count some of that gain as binding.", "method": "Plane-wave PAW DFT, with a dipole correction, a 2×2 k-mesh and 0.03 eV of Gaussian smearing, from which the energies are extrapolated to none. r²SCAN+rVV10 (cutoff 570 eV) chose the structures. PBEsol (510 eV) and rev-vdW-DF2 (510 eV) relaxed those again wherever they give a value, with no wider search. All are on r²SCAN+rVV10's lattice. HSE06+D3(BJ) (510 eV) gives single points on r²SCAN+rVV10's structures. In the DFT code each final energy had a search for lower electronic states with collinear spins, which doesn't try every magnetic order. There is no spin–orbit, zero-point or thermal term, and no vibrations were calculated. The free atom is in each method's lowest state, which needn't be the real atom's.", "search": "The learned potentials PET-MAD-S v1.6.0 and PET-OMat-S v1.0.0 (with D3) and a third one relaxed 350 random, grown and altered starts, and any that split or came within 4.3 Å of its periodic image was dropped. r²SCAN+rVV10 at 450 eV on a 1×1 k-mesh shifted off Γ began to relax 18 of their low structures, and went on with 8, of which 5 had the full settings. A potential also chose some of the relaxations' steps, but every structure here ends on DFT's own forces (at most 0.06 eV/Å, or 0.08 in the other relaxed methods).", "definitions": "A cluster is heaped if an atom sits on top of others, or stands over 1.2 Å above one and clearly further from the slab, so an upright one counts. Any other is called flat, and can be tilted, puckered or even three-dimensional. Either may be a saddle. One under which a bond of the slab has parted counts apart, as reacted. Reactions, alloying and defects weren't searched for. But for their difference, the energies are of the lower of flat and heaped, and a positive binding is a gain.", "known_errors": "This method missed our own marks against measurements. In r²SCAN+rVV10, dimers' binding on metals had a median error of 47% (0.09 eV; always guessing the measured median gives 34%), too strong in 6 of 14, with the right sign in 10 of 11 changes over 0.1 eV. Lone atoms' binding, nearly all on metals, had a median error of 26% (0.53 eV; always guessing the measured median gives 15%), too strong in 21 of 26, with the right sign in 48 of 62 changes over 0.1 eV. Whether the flat cluster of six is the lower gave the observed wetting in 50 of 59 pairs, and wrongly said 'wets' in 9 and 'does not wet' in 0, while guessing that metals alone are wetted gets 50. No nitride, silica or passivated face was among these. A search of twice the effort from another seed, on 25 random pairs of this sort, ended over 0.1 eV lower for 8 of 129 structures and as much higher for 1 (by at most 1.2 eV, or 11% of that one's binding against free atoms). It found 6 forms that the first hadn't, and missed 3. With a denser mesh (and a metal one layer thicker) or a wider sheet, the binding per atom of 12 clusters of four against free atoms moved by at most 0.09 eV (2%). Heaped less flat moved by at most 0.11 eV (10% of its mean size), but for one case whose new search missed the lowest heap, by 2.0 eV.", "doubts": ["Some of these results are doubtful; see the notes after them."], "energies_eV": {"heaped less flat, for the whole cluster (positive if flat is lower)": {"r²SCAN+rVV10": 0.32, "PBEsol": 0.63, "rev-vdW-DF2": 0.29, "HSE06+D3(BJ)": 0.22}, "binding per atom, against lone adatoms": {"r²SCAN+rVV10": 0.36, "PBEsol": 0.4, "rev-vdW-DF2": 0.38, "HSE06+D3(BJ)": 0.17}, "binding of the last atom, against a lone adatom": {"r²SCAN+rVV10": 0.73, "PBEsol": 0.79, "rev-vdW-DF2": 0.76, "HSE06+D3(BJ)": 0.34}, "energy per atom over the bulk metal": {"r²SCAN+rVV10": 4.17, "PBEsol": 4.18, "rev-vdW-DF2": 4.11}, "binding per atom, against free atoms": {"r²SCAN+rVV10": 3.41, "PBEsol": 4.2, "rev-vdW-DF2": 3.6, "HSE06+D3(BJ)": 3.05}}, "agreement_on_the_sign": {"heaped less flat, for the whole cluster (positive if flat is lower)": "all 4 methods agree", "binding per atom, against lone adatoms": "all 4 methods agree"}, "reacted_over_the_lowest_intact_in_r²SCAN+rVV10_eV": -1.11, "structures_in_r²SCAN+rVV10": {"surface_cell_ang": [[12.86, 0.0], [-2.05, 12.69]], "flat": {"shape": "a line", "raised_atoms": 0, "distances_between_neighbours_ang": [2.32], "each_atom's_nearest_in_the_slab_ang": ["N 2.13, N 2.14, N 2.32", "O 2.25, Si 2.34"], "heights_over_the_clean_slab's_highest_atom_but_H_ang": [-0.18, -0.18], "largest_move_of_a_slab_atom_but_H_ang": 0.88, "bader_charge_e": -0.31, "atoms'_Hirshfeld_moments_muB": [-0.7, -1.2], "moment_of_the_cell_muB": -2.0, "highest_filled_and_lowest_empty_level_on_the_mesh_from_the_vacuum_eV": [-3.27, -1.92], "binding_within_the_cluster_lifted_off_and_frozen_eV": 3.91, "binding_of_that_frozen_cluster_to_the_slab_eV": 2.9, "distance_to_its_periodic_image_ang": 11.4, "atoms_from_its_middle_ang": ["Ir 0.80 0.83 0.00", "Ir -0.80 -0.83 0.00"], "nearest_slab_atoms_ang": ["N -0.84 2.16 -0.24", "N 2.32 -0.67 -0.16", "O -1.78 -2.20 -1.50", "N 2.26 2.63 0.10", "Si -0.71 -1.10 -2.32", "H 2.06 -1.37 0.53", "H -1.52 1.90 0.47", "H 1.88 3.18 0.86", "H -0.66 3.16 -0.14", "H 3.29 -0.40 0.06", "H 3.16 2.28 0.41", "O -0.66 0.55 -2.68", "O 0.81 -1.76 -2.40", "Si -1.39 1.73 -1.90", "Si 2.23 -1.33 -1.82"]}, "heaped": {"shape": "a line", "raised_atoms": 1, "distances_between_neighbours_ang": [2.28], "each_atom's_nearest_in_the_slab_ang": ["N 2.09, N 2.09", "H 2.39"], "heights_over_the_clean_slab's_highest_atom_but_H_ang": [0.11, 2.05], "largest_move_of_a_slab_atom_but_H_ang": 0.46, "bader_charge_e": -0.24, "atoms'_Hirshfeld_moments_muB": [0.6, 1.3], "moment_of_the_cell_muB": 2.0, "highest_filled_and_lowest_empty_level_on_the_mesh_from_the_vacuum_eV": [-3.37, -2.63], "binding_within_the_cluster_lifted_off_and_frozen_eV": 4.0, "binding_of_that_frozen_cluster_to_the_slab_eV": 2.49, "distance_to_its_periodic_image_ang": 11.8, "atoms_from_its_middle_ang": ["Ir -0.60 0.04 -0.97", "Ir 0.60 -0.04 0.97"], "nearest_slab_atoms_ang": ["N -0.40 -2.01 -1.30", "N -0.70 2.13 -0.98", "H 2.36 -0.79 -0.46", "H 0.51 -2.21 -0.87", "H -0.02 2.39 -0.27", "H -1.63 2.43 -0.68", "H -1.09 -2.53 -0.76", "O -0.14 1.46 -3.66", "Si -0.33 2.68 -2.61", "Si -0.44 -2.38 -3.02", "O 0.16 -1.18 -3.90"]}, "reacted": {"shape": "a line", "distances_between_neighbours_ang": [2.35], "each_atom's_nearest_in_the_slab_ang": ["N 1.95", "N 2.10, N 2.14"], "heights_over_the_clean_slab's_highest_atom_but_H_ang": [0.35, 0.15], "slab_bonds_parted": {"N–Si": 1}, "largest_move_of_a_slab_atom_but_H_ang": 2.44, "bader_charge_e": -0.43, "atoms'_Hirshfeld_moments_muB": [0.8, 0.9], "moment_of_the_cell_muB": 2.0, "highest_filled_and_lowest_empty_level_on_the_mesh_from_the_vacuum_eV": [-3.67, -2.37], "distance_to_its_periodic_image_ang": 11.3, "atoms_from_its_middle_ang": ["Ir -0.70 -0.94 0.10", "Ir 0.70 0.94 -0.10"], "nearest_slab_atoms_ang": ["N -1.82 -2.33 0.88", "N -0.78 2.43 -0.25", "N 2.54 -0.14 -0.22", "Si -0.60 -1.56 -2.06", "H 2.27 -1.11 -0.11", "H -2.76 -2.47 0.51", "H -1.41 -3.24 1.07", "H -1.71 2.00 -0.25", "H -0.76 3.04 0.56", "H 3.15 0.09 0.56", "O 2.15 1.22 -2.52", "Si 3.21 0.23 -1.83", "Si -0.54 3.25 -1.80", "Si 0.71 0.96 -3.25", "O -0.38 2.12 -2.93", "O 0.26 -2.96 -2.29", "O -2.07 -1.93 -2.72", "O 0.12 -0.52 -3.12"]}}, "states_in_HSE06+D3(BJ)": {"flat": {"moment_of_the_cell_muB": -2.0, "highest_filled_and_lowest_empty_level_on_the_mesh_from_the_vacuum_eV": [-3.77, -1.33]}, "heaped": {"moment_of_the_cell_muB": 2.0, "highest_filled_and_lowest_empty_level_on_the_mesh_from_the_vacuum_eV": [-3.81, -2.26]}, "clean slab": {"band_edges_from_the_vacuum_on_a_2x2_mesh_through_Gamma_eV": [-6.7, -0.61]}, "D3's_part_of_heaped_less_flat_which_can_jump_with_coordination_eV": 0.26}, "lone_adatom": {"binding_against_the_free_atom_eV": {"r²SCAN+rVV10": 3.04, "PBEsol": 3.8, "rev-vdW-DF2": 3.22, "HSE06+D3(BJ)": 2.88}, "in_r²SCAN+rVV10": {"each_atom's_nearest_in_the_slab_ang": ["N 2.04, N 2.11"], "heights_over_the_clean_slab's_highest_atom_but_H_ang": [0.09], "largest_move_of_a_slab_atom_but_H_ang": 0.74, "bader_charge_e": -0.22, "atoms'_Hirshfeld_moments_muB": [1.0], "moment_of_the_cell_muB": 1.0, "highest_filled_and_lowest_empty_level_on_the_mesh_from_the_vacuum_eV": [-3.87, -2.85]}}, "free_atom's_unpaired_electrons": {"r²SCAN+rVV10": 3.0, "PBEsol": 3.0, "rev-vdW-DF2": 3.0, "HSE06+D3(BJ)": 3.0}, "bulk_metal_cohesive_energy_eV": {"r²SCAN+rVV10": 7.58, "PBEsol": 8.38, "rev-vdW-DF2": 7.71}, "clean_slab_in_r²SCAN+rVV10": {"band_edges_from_the_vacuum_on_a_2x2_mesh_through_Gamma_eV": [-5.94, -0.5]}, "notes_on_the_results": {"doubts": ["Under the flat cluster, a slab atom over 4.5 Å away moved by 1.7 Å, so its energy may include a change of the surface itself.", "With 2 Ir a reacted structure lies lower in r²SCAN+rVV10, so the intact ones that the energies use are only metastable."]}, "run_times": ["relaxations with a learned potential, and not DFT, 6 runs (121 to 122 atoms): 1 to 11 s each on one shared H100.", "search for a cluster's structures on the learned potential PET-MAD-S v1.6.0, 2 runs (121 to 122 atoms): 469 to 979 s each on 8 vCPUs (AMD EPYC, Intel Xeon).", "search for a cluster's structures on the learned potential PET-OMat-S v1.0.0, 2 runs (121 to 122 atoms): 653 to 695 s each on 8 vCPUs (AMD EPYC, Intel Xeon).", "r²SCAN+rVV10 points of a first look at a cluster, in the DFT code, 15 runs (121 to 122 atoms): 234 to 3,545 s each on 8 vCPUs (AMD EPYC 9755, Intel Xeon).", "r²SCAN+rVV10 points of a first look at a cluster (first steps chosen on PET-MAD-S v1.6.0, corrected to them), in the DFT code, 7 runs (121 to 122 atoms): 294 to 528 s each on 8 vCPUs (AMD EPYC 9755, Intel Xeon).", "r²SCAN+rVV10 points of a first look at a cluster (first steps chosen on PET-OMat-S v1.0.0, corrected to them), in the DFT code, 4 runs (121 to 122 atoms): 290 to 691 s each on 8 vCPUs (AMD EPYC 9755, Intel Xeon).", "r²SCAN+rVV10 points that relax a cluster (first steps chosen on PET-OMat-S v1.0.0, corrected to them), in the DFT code, 3 runs (121 to 122 atoms): 552 to 976 s each on 8 vCPUs (AMD EPYC 9755, Intel Xeon).", "r²SCAN+rVV10 points that relax a cluster (first steps chosen on PET-MAD-S v1.6.0, corrected to them), in the DFT code, 4 runs (122 atoms): 167 to 546 s each on 8 vCPUs (AMD EPYC, Intel Xeon).", "r²SCAN+rVV10 points that relax a cluster, in the DFT code, 4 runs (121 to 122 atoms): 348 to 424 s each on 8 vCPUs (AMD EPYC 9755, Intel Xeon).", "r²SCAN+rVV10 points that relax a cluster, with the search for lower states (first steps chosen on PET-MAD-S v1.6.0, corrected to them), in the DFT code, 2 runs (122 atoms): 1,748 to 2,664 s each on 16 vCPUs (AMD EPYC, Intel Xeon 6975P-C).", "r²SCAN+rVV10 points that relax a cluster, with the search for lower states, in the DFT code, 2 runs (121 to 122 atoms): 791 to 955 s each on 16 vCPUs (AMD EPYC 9755, Intel Xeon).", "r²SCAN+rVV10 points that relax a cluster, with the search for lower states, in the DFT code (122 atoms): 743 s on 32 vCPUs (AMD EPYC 9755).", "r²SCAN+rVV10 points that relax a cluster, with the search for lower states (first steps chosen on PET-OMat-S v1.0.0, corrected to them), in the DFT code (122 atoms): 560 s on 16 vCPUs (AMD EPYC).", "PBEsol points that relax a cluster, with the search for lower states (first steps chosen on PET-MAD-S v1.6.0, corrected to them), in the DFT code (122 atoms): 469 s on 16 vCPUs (Intel Xeon 6975P-C).", "rev-vdW-DF2 points that relax a cluster, with the search for lower states (first steps chosen on PET-MAD-S v1.6.0, corrected to them), in the DFT code (122 atoms): 226 s on 16 vCPUs (AMD EPYC).", "HSE06+D3(BJ) single point of a cluster on its slab, with the search for lower states, in the DFT code, 3 runs (121 to 122 atoms): 2,539 to 4,323 s each on 32 vCPUs (AMD EPYC 9755).", "r²SCAN+rVV10 single points of a cluster lifted off its slab, with the search for lower states, in the DFT code, 2 runs (2 atoms): 179 to 182 s each on 8 vCPUs (AMD EPYC).", "PBEsol points that relax a cluster, with the search for lower states, in the DFT code, 2 runs (121 to 122 atoms): 326 to 563 s each on 16 vCPUs (AMD EPYC, Intel Xeon).", "rev-vdW-DF2 points that relax a cluster, with the search for lower states, in the DFT code, 2 runs (121 to 122 atoms): 400 to 849 s each on 16 vCPUs (Intel Xeon, Intel Xeon 6975P-C).", "r²SCAN+rVV10 relaxation of a clean slab (120 atoms): 215 s on 16 vCPUs (AMD EPYC).", "test of whether clusters break a slab's bonds, on the learned potential PET-MAD-S v1.6.0 (124 atoms): 484 s on 4 vCPUs (AMD EPYC).", "test of whether clusters break a slab's bonds, on the learned potential PET-OMat-S v1.0.0 (124 atoms): 426 s on 4 vCPUs (AMD EPYC).", "drawing of a cluster's random starts, 14 runs (121 to 126 atoms): 2 to 3 s each on 4 vCPUs (AMD EPYC, Intel Xeon).", "PBEsol relaxation of a clean slab, 2 runs (120 atoms): 214 to 246 s each on 16 vCPUs (Intel Xeon).", "rev-vdW-DF2 relaxation of a clean slab, 2 runs (120 atoms): 66 to 260 s each on 16 vCPUs (AMD EPYC, Intel Xeon).", "r²SCAN+rVV10 single point of a clean slab, with the search for lower states, in the DFT code (120 atoms): 260 s on 16 vCPUs (Intel Xeon).", "r²SCAN+rVV10 states of a free atom in the DFT code (1 atoms): 242 s on 8 vCPUs (AMD EPYC).", "r²SCAN+rVV10 relaxation of a bulk metal in the DFT code (1 atoms): 12 s on 8 vCPUs (AMD EPYC).", "r²SCAN+rVV10 single point of a clean slab, for its band edges, in the DFT code (120 atoms): 12 s on 32 vCPUs (AMD EPYC).", "PBEsol single point of a clean slab, with the search for lower states, in the DFT code (120 atoms): 73 s on 16 vCPUs (AMD EPYC).", "PBEsol states of a free atom in the DFT code (1 atoms): 33 s on 8 vCPUs (AMD EPYC).", "PBEsol relaxation of a bulk metal in the DFT code (1 atoms): 8 s on 8 vCPUs (AMD EPYC).", "rev-vdW-DF2 single point of a clean slab, with the search for lower states, in the DFT code (120 atoms): 179 s on 16 vCPUs (Intel Xeon).", "rev-vdW-DF2 states of a free atom in the DFT code (1 atoms): 81 s on 8 vCPUs (AMD EPYC).", "rev-vdW-DF2 relaxation of a bulk metal in the DFT code (1 atoms): 10 s on 8 vCPUs (AMD EPYC).", "HSE06+D3(BJ) single point of a clean slab, with the search for lower states, in the DFT code (120 atoms): 1,652 s on 32 vCPUs (AMD EPYC 9755).", "HSE06+D3(BJ) states of a free atom in the DFT code (1 atoms): 86 s on 8 vCPUs (AMD EPYC).", "HSE06+D3(BJ) single point of a clean slab, for its band edges, in the DFT code (120 atoms): 156 s on 32 vCPUs (AMD EPYC 9755)."]}